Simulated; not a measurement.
{"material": "Pm-3m MgAu(110) on P6₃/mmc WSe₂(0001)", "family": "metals on semiconductors and insulators", "design": {"substrate": "WSe2", "film": "MgAu", "fit": 1}, "method": "One abrupt interface between two stoichiometric slabs in vacuum, at 0 K, with the film strained to the substrate. Indices are on the axes of each space group's standard setting. Each crystal was relaxed beforehand in r²SCAN+rVV10 in VASP. The learned potential PET-MAD ranked its faces and endings, and with D3 chose the arrangement, and but for magnetic metals and some other magnets set the film's thinning and inner displacements and each slab's far face, which DFT holds as they are. r²SCAN+rVV10 in our DFT code (PAW, 480 eV, dipole correction) relaxed up to 6 Å on each side of the interface, and the same atoms of each slab alone, for up to three pairs of endings. The values are those of the pair with the highest work of separation less the cost of its two cuts, which is the potential's less what the bare slabs gain in DFT. Band edges are those of the unstrained bulk crystals in HSE06, plus any spin–orbit shift from r²SCAN in VASP, lined up by the atoms' potentials in each slab's middle, and followed to the interface along any field there.", "check_against_measurements": {"summary": "The barriers were compared with published measurements on 249 pairs, whatever face was measured and with a pair's two barriers related by its measured gap, and were 0.45 eV off for electrons and 0.53 for holes (root mean square), with the largest misses on wide gaps. Their differences between two substrates under one metal beat predicting none, though for electrons only narrowly without the gaps of over 5 eV, but those between two metals on one substrate didn't: they were 0.44 eV off against 0.38, though 70% of those measured at 0.2 eV or more had the right sign. The works were compared with those of 62 pairs, mostly from liquid drops on ceramics or glass and then raised by 28% (the median by which the solid metals' calculated surface energies exceed their liquids' measured surface tensions), and were 0.76 J/m² too high on average, most of all on nitrides, SiC and diamond, and their differences were worse than predicting none (1.04 against 0.54 J/m²). The dipole is unchecked. Where two metals' barriers were calculated to differ by 0.65 eV or more, the measured difference was typically a third of that, so a ranking of metals is the calculation's, and may not hold in real contacts. The 25 electron barriers that were calculated at 0.6 eV or less, with 1.5 eV or more for holes, were 0.5 eV too low on average. About a fifth of the library was added after this comparison: most of its magnets, ordered alloys and semimetals, every crystal of over 24 atoms, and those with Pr, Nd or a noble gas. Eleven electron barriers with those metals, seven of them Cr's, were then 0.77 eV off, or 0.43 without Cr on BN, which was 2.2 eV too low. Three more were stopped unfinished.", "properties": {"electron barrier": {"bar": "missed, with an error in a change of substrate of 0.63 eV, against a bar of 0.40 and 1.31 for predicting no change", "least_change_taken_as_resolved": "0.65 eV"}, "hole barrier": {"bar": "missed, with an error in a change of substrate of 0.80 eV, against a bar of 0.40 and 1.71 for predicting no change", "least_change_taken_as_resolved": "0.8 eV"}}, "failed": {"a barrier's change between two metals on one substrate": "an error of 0.44 eV, against a bar of 0.40 and 0.38 for predicting no change", "work of separation": "an error in a change of 1.04 J/m², against a bar of 0.45 and 0.54 for predicting no change"}}, "known_limit": "Against measurements of liquid metals on crystals with a gap, this method's works of separation did worse than predicting no change. They are those of ideal, clean faces, and can be many times the measured ones, above all on diamond, SiC and nitrides.", "warnings": ["Nothing tests how far the two crystals would react in time, or whether this interface could be grown. Other faces, endings or oxygen contents can give very different values."], "substrate": {"formula": "WSe2", "space_group": "P6_3/mmc", "lattice_lengths_A": [3.299, 3.299, 13.083], "face": "(0001)", "cells_in_the_ending": 1, "outer_planes_before_relaxing": "Se, W at 1.7 Å", "on_the_relaxed_bare_face": "each element's outermost atom lies at a depth of 0.0 Å for Se and 1.7 Å for W", "hse06_gap_eV": 1.42, "r2scan_rvv10_gap_without_spin_orbit_coupling_eV": 1.12, "spin_orbit_coupling_included": true, "bare_ionisation_energy_eV": 5.12, "bare_electron_affinity_eV": 3.7}, "film": {"formula": "MgAu", "space_group": "Pm-3m", "lattice_lengths_A": [3.253, 3.253, 3.253], "face": "(110)", "cells_in_the_ending": 1, "outer_planes_before_relaxing": "MgAu, MgAu at 2.3 Å", "on_the_relaxed_bare_face": "each element's outermost atom lies at a depth of 0.0 Å for Mg and 0.2 Å for Au", "note": "The lattice lengths are the unstrained crystal's, and the bare levels the strained film's.", "bare_work_function_eV": 4.09}, "fit": "6 cells of MgAu(110) on 10 of WSe₂(0001), with [1-11] along [1-100], in 94.3 Å² and 180 atoms; the film is strained by +3.5% and +1.4% in the plane and −1.8% along its normal", "values": {"electron_barrier_eV": 0.41, "hole_barrier_eV": 1.01, "work_of_separation_J_per_m2": 0.54, "shortest_distance_across_A": 2.87, "interface_dipole_eV": -0.02}, "standard_errors": {}, "definitions": {"electron_barrier_eV": "The substrate's conduction edge less the Fermi level.", "hole_barrier_eV": "The Fermi level less the substrate's valence edge.", "work_of_separation_J_per_m2": "The energy to part the interface into two relaxed slabs, with the film still strained.", "shortest_distance_across_A": "The shortest distance between an atom of the substrate and one of the film.", "interface_dipole_eV": "How far joining raises the film's levels against the substrate's, from where a common vacuum level puts them."}, "search": ["the learned potential PET-MAD, with D3's dispersion, relaxed 32 placings, and has a work of separation of 0.91 J/m² for this one", "WSe₂ ends, before relaxing and in one cell of its face, in Se, W at 1.7 Å", "MgAu ends, before relaxing and in one cell of its face, in MgAu, MgAu at 2.3 Å"], "other_endings": [], "bonding": "shortest distance across 2.87 Å (Mg–Se, the film's atom first); contacts within 1.17 times their covalent radii and 0.7 Å of both atoms' shortest: Mg–Se 4.2 per nm² at 2.87–3.05 Å", "structure": {"cell_A": [[0.0, 5.715, 0.0], [-16.497, 0.0, 0.0], [0.0, 0.0, 48.0]], "symbols": "Se W Se Se W Se Se W Se Se W Se Se W Se Se W Se Se W Se Se W Se Se W Se Se W Se Se W Se Se W Se Se W Se Se W Se Se W Se Se W Se Se W Se Se W Se Se W Se Se W Se Se W Se Se W Se Se W Se Se W Se Se W Se Se W Se Se W Se Se W Se Se W Se Se W Se Se W Se Se W Se Se W Se Se W Se Se W Se Se W Se Se W Se Se W Se Se W Se Se W Se Mg Au Mg Au Mg Au Mg Au Mg Au Mg Au Mg Au Mg Au Mg Au Mg Au Mg Au Mg Au Mg Au Mg Au Mg Au Mg Au Mg Au Mg Au Mg Au Mg Au Mg Au Mg Au Mg Au Mg Au Mg Au Mg Au Mg Au Mg Au Mg Au Mg Au", "substrate_atoms": 120, "positions_from_the_learned_potential_A": [[-11.54, 0.95, 6.55], [-13.19, 1.9, 8.22], [-11.54, 0.95, 9.88], [-13.2, 1.9, 13.19], [-11.55, 0.95, 14.86], [-13.2, 1.9, 16.53], [-11.55, 0.95, 19.74], [-13.2, 1.9, 21.4], [-11.55, 0.95, 23.07], [-13.22, 1.94, 26.38], [-11.58, 0.99, 28.06], [-13.23, 1.94, 29.71], [-13.19, 3.8, 6.55], [-14.84, 4.76, 8.22], [-13.19, 3.8, 9.88], [-14.85, 4.76, 13.19], [-13.2, 3.81, 14.86], [-14.85, 4.76, 16.53], [-13.2, 3.81, 19.74], [-14.85, 4.76, 21.4], [-13.2, 3.81, 23.07], [-14.87, 4.8, 26.38], [-13.23, 3.84, 28.05], [-14.88, 4.81, 29.71], [-8.24, 0.95, 6.55], [-9.89, 1.9, 8.22], [-8.24, 0.95, 9.88], [-9.9, 1.9, 13.19], [-8.25, 0.95, 14.86], [-9.9, 1.9, 16.53], [-8.25, 0.95, 19.74], [-9.9, 1.9, 21.4], [-8.25, 0.95, 23.07], [-9.92, 1.93, 26.39], [-8.27, 0.97, 28.05], [-9.91, 1.94, 29.7], [-9.89, 3.8, 6.55], [-11.54, 4.76, 8.22], [-9.89, 3.8, 9.88], [-11.55, 4.76, 13.19], [-9.9, 3.81, 14.86], [-11.55, 4.76, 16.53], [-9.9, 3.81, 19.74], [-11.55, 4.76, 21.4], [-9.9, 3.81, 23.07], [-11.57, 4.79, 26.39], [-9.91, 3.84, 28.05], [-11.57, 4.79, 29.7], [-4.94, 0.95, 6.55], [-6.59, 1.9, 8.22], [-4.95, 0.95, 9.88], [-6.6, 1.9, 13.19], [-4.95, 0.95, 14.86], [-6.6, 1.9, 16.53], [-4.95, 0.95, 19.74], [-6.6, 1.9, 21.4], [-4.95, 0.95, 23.07], [-6.62, 1.92, 26.37], [-4.97, 0.97, 28.04], [-6.61, 1.91, 29.7], [-6.59, 3.8, 6.55], [-8.24, 4.76, 8.22], [-6.59, 3.8, 9.88], [-8.25, 4.76, 13.19], [-6.6, 3.81, 14.86], [-8.25, 4.76, 16.53], [-6.6, 3.81, 19.74], [-8.25, 4.76, 21.4], [-6.6, 3.81, 23.07], [-8.27, 4.78, 26.38], [-6.62, 3.83, 28.05], [-8.27, 4.78, 29.71], [-1.64, 0.95, 6.55], [-3.3, 1.9, 8.22], [-1.65, 0.95, 9.88], [-3.3, 1.9, 13.19], [-1.65, 0.95, 14.86], [-3.3, 1.9, 16.53], [-1.65, 0.95, 19.74], [-3.3, 1.9, 21.4], [-1.65, 0.95, 23.07], [-3.32, 1.93, 26.36], [-1.68, 0.98, 28.03], [-3.32, 1.93, 29.68], [-3.29, 3.8, 6.55], [-4.95, 4.76, 8.22], [-3.3, 3.8, 9.88], [-4.95, 4.76, 13.19], [-3.3, 3.81, 14.86], [-4.95, 4.76, 16.53], [-3.3, 3.81, 19.74], [-4.95, 4.76, 21.4], [-3.3, 3.81, 23.07], [-4.98, 4.78, 26.37], [-3.32, 3.83, 28.03], [-4.96, 4.78, 29.69], [-14.84, 0.95, 6.55], [-16.49, 1.9, 8.22], [-14.84, 0.95, 9.88], [-0.0, 1.9, 13.19], [-14.85, 0.95, 14.86], [-0.0, 1.9, 16.53], [-14.85, 0.95, 19.74], [-0.0, 1.9, 21.4], [-14.85, 0.95, 23.07], [-0.02, 1.94, 26.37], [-14.87, 1.0, 28.05], [-0.05, 1.95, 29.7], [-16.49, 3.8, 6.55], [-1.65, 4.76, 8.22], [-16.49, 3.8, 9.88], [-1.65, 4.76, 13.19], [-0.0, 3.81, 14.86], [-1.65, 4.76, 16.53], [-0.0, 3.81, 19.74], [-1.65, 4.76, 21.4], [-0.0, 3.81, 23.07], [-1.67, 4.79, 26.36], [-0.02, 3.85, 28.05], [-1.68, 4.8, 29.69], [-3.94, 4.43, 41.45], [-3.94, 1.57, 41.31], [-2.56, 0.62, 39.16], [-5.32, 5.38, 39.16], [-3.93, 4.43, 36.91], [-3.93, 1.57, 36.91], [-2.56, 0.63, 34.7], [-5.32, 5.41, 34.63], [-3.98, 4.47, 32.38], [-3.89, 1.62, 32.58], [-6.69, 0.62, 41.45], [-6.69, 3.47, 41.31], [-5.31, 2.53, 39.16], [-8.07, 1.57, 39.16], [-6.68, 0.62, 36.91], [-6.68, 3.48, 36.91], [-5.3, 2.55, 34.69], [-8.05, 1.57, 34.63], [-6.65, 0.69, 32.36], [-6.75, 3.53, 32.62], [-12.19, 4.43, 41.45], [-12.19, 1.57, 41.31], [-10.81, 0.62, 39.16], [-13.56, 5.38, 39.16], [-12.18, 4.43, 36.91], [-12.18, 1.57, 36.91], [-10.81, 0.63, 34.67], [-13.58, 5.4, 34.62], [-12.14, 4.48, 32.41], [-12.26, 1.61, 32.6], [-9.44, 2.52, 41.45], [-9.44, 5.38, 41.31], [-8.06, 4.43, 39.16], [-10.81, 3.48, 39.16], [-9.43, 2.53, 36.91], [-9.43, 5.38, 36.91], [-8.07, 4.44, 34.74], [-10.81, 3.48, 34.63], [-9.48, 2.49, 32.4], [-9.37, 5.36, 32.59], [-14.94, 0.62, 41.45], [-14.94, 3.47, 41.31], [-13.56, 2.53, 39.16], [-16.31, 1.57, 39.16], [-14.93, 0.62, 36.91], [-14.93, 3.48, 36.91], [-13.56, 2.54, 34.74], [-16.29, 1.55, 34.63], [-14.98, 0.56, 32.35], [-14.86, 3.43, 32.6], [-1.19, 2.52, 41.45], [-1.19, 5.38, 41.31], [-16.31, 4.43, 39.16], [-2.57, 3.48, 39.16], [-1.19, 2.53, 36.91], [-1.19, 5.38, 36.91], [-16.31, 4.41, 34.68], [-2.55, 3.48, 34.6], [-1.14, 2.5, 32.37], [-1.22, 5.35, 32.58]], "relaxed_positions_A": [[-11.54, 0.95, 6.55], [-13.19, 1.9, 8.22], [-11.54, 0.95, 9.88], [-13.2, 1.9, 13.19], [-11.55, 0.95, 14.86], [-13.2, 1.9, 16.53], [-11.55, 0.95, 19.74], [-13.2, 1.9, 21.4], [-11.55, 0.95, 23.07], [-13.21, 1.93, 26.31], [-11.57, 0.98, 27.99], [-13.21, 1.93, 29.66], [-13.19, 3.8, 6.55], [-14.84, 4.76, 8.22], [-13.19, 3.8, 9.88], [-14.85, 4.76, 13.19], [-13.2, 3.81, 14.86], [-14.85, 4.76, 16.53], [-13.2, 3.81, 19.74], [-14.85, 4.76, 21.4], [-13.2, 3.81, 23.07], [-14.86, 4.8, 26.31], [-13.22, 3.83, 27.98], [-14.87, 4.79, 29.66], [-8.24, 0.95, 6.55], [-9.89, 1.9, 8.22], [-8.24, 0.95, 9.88], [-9.9, 1.9, 13.19], [-8.25, 0.95, 14.86], [-9.9, 1.9, 16.53], [-8.25, 0.95, 19.74], [-9.9, 1.9, 21.4], [-8.25, 0.95, 23.07], [-9.91, 1.93, 26.32], [-8.26, 0.96, 27.97], [-9.9, 1.93, 29.65], [-9.89, 3.8, 6.55], [-11.54, 4.76, 8.22], [-9.89, 3.8, 9.88], [-11.55, 4.76, 13.19], [-9.9, 3.81, 14.86], [-11.55, 4.76, 16.53], [-9.9, 3.81, 19.74], [-11.55, 4.76, 21.4], [-9.9, 3.81, 23.07], [-11.57, 4.79, 26.32], [-9.9, 3.84, 27.98], [-11.57, 4.78, 29.65], [-4.94, 0.95, 6.55], [-6.59, 1.9, 8.22], [-4.95, 0.95, 9.88], [-6.6, 1.9, 13.19], [-4.95, 0.95, 14.86], [-6.6, 1.9, 16.53], [-4.95, 0.95, 19.74], [-6.6, 1.9, 21.4], [-4.95, 0.95, 23.07], [-6.61, 1.92, 26.3], [-4.96, 0.97, 27.96], [-6.61, 1.9, 29.65], [-6.59, 3.8, 6.55], [-8.24, 4.76, 8.22], [-6.59, 3.8, 9.88], [-8.25, 4.76, 13.19], [-6.6, 3.81, 14.86], [-8.25, 4.76, 16.53], [-6.6, 3.81, 19.74], [-8.25, 4.76, 21.4], [-6.6, 3.81, 23.07], [-8.26, 4.78, 26.3], [-6.62, 3.82, 27.98], [-8.26, 4.78, 29.65], [-1.64, 0.95, 6.55], [-3.3, 1.9, 8.22], [-1.65, 0.95, 9.88], [-3.3, 1.9, 13.19], [-1.65, 0.95, 14.86], [-3.3, 1.9, 16.53], [-1.65, 0.95, 19.74], [-3.3, 1.9, 21.4], [-1.65, 0.95, 23.07], [-3.32, 1.92, 26.28], [-1.68, 0.97, 27.96], [-3.32, 1.92, 29.64], [-3.29, 3.8, 6.55], [-4.95, 4.76, 8.22], [-3.3, 3.8, 9.88], [-4.95, 4.76, 13.19], [-3.3, 3.81, 14.86], [-4.95, 4.76, 16.53], [-3.3, 3.81, 19.74], [-4.95, 4.76, 21.4], [-3.3, 3.81, 23.07], [-4.97, 4.77, 26.31], [-3.3, 3.82, 27.96], [-4.95, 4.77, 29.64], [-14.84, 0.95, 6.55], [-16.49, 1.9, 8.22], [-14.84, 0.95, 9.88], [0.0, 1.9, 13.19], [-14.85, 0.95, 14.86], [0.0, 1.9, 16.53], [-14.85, 0.95, 19.74], [0.0, 1.9, 21.4], [-14.85, 0.95, 23.07], [-0.01, 1.93, 26.31], [-14.86, 0.99, 27.98], [-0.04, 1.94, 29.65], [-16.49, 3.8, 6.55], [-1.65, 4.76, 8.22], [-16.49, 3.8, 9.88], [-1.65, 4.76, 13.19], [0.0, 3.81, 14.86], [-1.65, 4.76, 16.53], [0.0, 3.81, 19.74], [-1.65, 4.76, 21.4], [0.0, 3.81, 23.07], [-1.66, 4.78, 26.29], [-0.02, 3.85, 27.97], [-1.66, 4.79, 29.64], [-3.94, 4.43, 41.52], [-3.94, 1.57, 41.38], [-2.56, 0.62, 39.23], [-5.32, 5.38, 39.23], [-3.94, 4.43, 36.98], [-3.94, 1.58, 36.98], [-2.56, 0.62, 34.78], [-5.32, 5.41, 34.74], [-4.01, 4.45, 32.46], [-3.86, 1.6, 32.62], [-6.69, 0.62, 41.52], [-6.69, 3.47, 41.38], [-5.31, 2.53, 39.23], [-8.07, 1.57, 39.23], [-6.69, 0.62, 36.98], [-6.69, 3.48, 36.98], [-5.3, 2.54, 34.75], [-8.06, 1.58, 34.72], [-6.64, 0.72, 32.47], [-6.78, 3.56, 32.67], [-12.19, 4.43, 41.52], [-12.19, 1.57, 41.38], [-10.81, 0.62, 39.23], [-13.57, 5.38, 39.23], [-12.18, 4.43, 36.98], [-12.18, 1.58, 36.98], [-10.82, 0.63, 34.73], [-13.57, 5.38, 34.72], [-12.11, 4.5, 32.46], [-12.3, 1.64, 32.63], [-9.44, 2.52, 41.52], [-9.44, 5.38, 41.38], [-8.06, 4.43, 39.23], [-10.82, 3.48, 39.23], [-9.44, 2.53, 36.98], [-9.44, 5.39, 36.98], [-8.07, 4.44, 34.83], [-10.8, 3.48, 34.72], [-9.51, 2.45, 32.46], [-9.33, 5.33, 32.65], [-14.94, 0.62, 41.52], [-14.94, 3.47, 41.38], [-13.56, 2.53, 39.23], [-16.32, 1.57, 39.23], [-14.93, 0.62, 36.98], [-14.93, 3.48, 36.98], [-13.55, 2.53, 34.83], [-16.3, 1.55, 34.74], [-14.99, 0.53, 32.47], [-14.84, 3.4, 32.65], [-1.19, 2.52, 41.52], [-1.19, 5.38, 41.38], [-16.31, 4.43, 39.23], [-2.57, 3.48, 39.23], [-1.19, 2.53, 36.98], [-1.19, 5.39, 36.98], [-16.32, 4.41, 34.75], [-2.56, 3.48, 34.68], [-1.11, 2.5, 32.46], [-1.25, 5.35, 32.61]], "largest_force_eV_per_A": 0.027}, "run_times": ["structure search with the learned potential PET-MAD and D3 (180 atoms): 146 s on 16 vCPUs (AMD EPYC).", "r²SCAN+rVV10 potentials and edges of a bulk crystal in our DFT code (6 atoms): 6 s on 16 vCPUs (AMD EPYC).", "HSE06 band edges of a bulk crystal in our DFT code (6 atoms): 15 s on 16 vCPUs (AMD EPYC).", "r²SCAN+rVV10 relaxation of a slab in our DFT code, 3 runs (60 to 180 atoms): 98 to 1,507 s each on 16 vCPUs (AMD EPYC).", "r²SCAN+rVV10 single point of a slab in our DFT code, 3 runs (60 to 180 atoms): 80 to 590 s each on 16 vCPUs (AMD EPYC)."]}